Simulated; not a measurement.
{"formula": "AgAu2F12", "space_group": "P-1", "property": "phonon spectrum", "method": {"name": "harmonic phonons by finite displacements in r²SCAN+rVV10", "program": "The DFT code for the forces and phonopy 4.13 for the interpolation, with our own scripts for the force constants and sums", "known_error": "In our tests of r²SCAN on magnetic insulators, mostly with a U, the highest optical frequency at Γ, without any longitudinal shift, was typically 1% from the measured one and at worst 35% (17 crystals), and the entropy, which lacks the spins' part, up to 22% too low (4)."}, "notes": ["The force constants are from frozen waves at 8 distinct wavevectors, on a superlattice that is at least 10 Å across.", "The LO–TO splitting is from Born charges and ε∞ found by perturbation theory with PBEsol+U, on the crystal as relaxed in PBEsol+U, with a U of 5 eV on Ag, so the longitudinal modes and the highest frequency are less sure than the rest.", "The optical frequencies at Γ are without the shift of the longitudinal modes.", "The sums over the modes are given whether or not the crystal survives to each temperature, and leave out anharmonicity, thermal expansion and the spins' part.", "An instability between the calculated wavevectors could be missed, as could a weak one to a uniform strain.", "The Debye temperature is that of a Debye spectrum with the same mean frequency, and can lie far from the usual one, which rests on the sound waves.", "Wavevectors q are in the reciprocal axes of the conventional cell.", "The values leave out spin–orbit coupling.", "The remaining notes are on the crystal's structure and ground state.", "Without a U, the gap in r²SCAN+rVV10 of a compound with moments on an open d shell can be several times too narrow.", "r²SCAN+rVV10 can choose the wrong magnetic order, or give one to a crystal that really has none."], "caution": "Some of these results are doubtful; see the notes after them.", "values": {"has_imaginary_modes": false, "highest_frequency_cm-1": 672, "optical_frequencies_at_gamma_cm-1": [50, 57, 68, 76, 88, 96, 100, 117, 123, 154, 160, 179, 200, 208, 208, 214, 216, 220, 227, 234, 234, 241, 251, 261, 266, 274, 295, 331, 353, 359, 502, 541, 542, 548, 575, 580, 631, 633, 646, 650, 656, 663], "highest_longitudinal_frequency_at_gamma_cm-1": 671, "frequencies_at_zone_boundary_cm-1": {"q = (0, 0, 1/2)": [20, 24, 37, 42, 47, 65, 80, 91, 97, 102, 108, 134, 144, 164, 184, 200, 206, 207, 213, 216, 216, 226, 235, 237, 240, 248, 266, 268, 274, 296, 331, 353, 359, 503, 541, 544, 560, 575, 580, 632, 634, 650, 652, 662, 666], "q = (0, 1/2, 0)": [32, 40, 45, 50, 64, 70, 79, 90, 94, 101, 105, 106, 127, 146, 179, 190, 203, 209, 217, 217, 223, 229, 234, 241, 246, 260, 267, 270, 275, 295, 325, 354, 366, 512, 541, 544, 550, 576, 579, 636, 639, 646, 655, 657, 672], "q = (0, 1/2, 1/2)": [34, 42, 42, 52, 57, 72, 74, 92, 98, 102, 111, 116, 121, 144, 176, 194, 201, 206, 211, 214, 220, 234, 238, 242, 243, 264, 266, 271, 274, 296, 325, 354, 366, 520, 542, 545, 546, 576, 579, 638, 639, 649, 654, 662, 665], "q = (1/2, 0, 1/2)": [34, 42, 53, 54, 55, 64, 66, 76, 81, 96, 98, 120, 136, 158, 183, 194, 203, 206, 208, 218, 224, 226, 232, 246, 251, 260, 265, 269, 278, 294, 322, 347, 367, 503, 542, 542, 549, 577, 581, 642, 644, 650, 652, 657, 662], "q = (1/2, 0, 0)": [38, 40, 51, 56, 57, 63, 67, 74, 79, 88, 104, 122, 132, 157, 188, 197, 200, 208, 208, 211, 218, 230, 238, 245, 249, 258, 268, 271, 275, 295, 322, 347, 368, 504, 542, 543, 549, 577, 580, 646, 648, 648, 651, 657, 658], "q = (1/2, 1/2, 0)": [43, 44, 54, 56, 57, 57, 77, 81, 82, 98, 103, 126, 132, 144, 164, 186, 204, 205, 208, 209, 217, 237, 241, 245, 251, 259, 270, 272, 277, 305, 316, 349, 368, 512, 542, 543, 548, 577, 581, 637, 638, 647, 650, 659, 664], "q = (1/2, 1/2, 1/2)": [45, 50, 50, 60, 63, 64, 69, 77, 80, 94, 110, 120, 132, 144, 165, 184, 204, 205, 209, 218, 222, 227, 241, 249, 250, 256, 270, 272, 279, 304, 315, 349, 368, 511, 541, 544, 548, 577, 581, 636, 638, 649, 649, 661, 662]}, "dispersion_cm-1": {"(ζ, 0, 0)": {"ζ = 0": [0, 0, 0, 50, 57, 69, 76, 89, 96, 100, 117, 126, 154, 160, 179, 201, 207, 210, 214, 216, 220, 227, 234, 234, 241, 251, 261, 266, 274, 295, 331, 355, 360, 503, 542, 543, 549, 575, 585, 633, 644, 650, 656, 659, 663], "ζ = 1/4*": [20, 23, 37, 49, 56, 68, 74, 82, 88, 95, 104, 127, 143, 162, 182, 198, 201, 210, 210, 213, 218, 227, 238, 242, 244, 257, 264, 270, 271, 296, 325, 352, 364, 503, 542, 543, 548, 576, 588, 641, 644, 650, 652, 656, 661], "ζ = 1/2": [38, 40, 51, 56, 57, 63, 67, 74, 79, 88, 104, 122, 132, 157, 188, 197, 200, 208, 208, 211, 218, 230, 238, 245, 249, 258, 268, 271, 275, 295, 322, 347, 368, 504, 542, 543, 549, 577, 580, 646, 648, 648, 651, 657, 658]}, "(0, ζ, 0)": {"ζ = 0": [0, 0, 0, 50, 57, 68, 76, 88, 97, 100, 117, 124, 154, 163, 182, 201, 207, 209, 214, 217, 220, 227, 234, 234, 241, 251, 261, 266, 275, 295, 331, 354, 360, 503, 543, 548, 550, 575, 582, 633, 633, 646, 650, 663, 670], "ζ = 1/4*": [21, 25, 41, 47, 55, 70, 79, 87, 94, 101, 105, 127, 134, 161, 175, 197, 203, 209, 216, 217, 222, 228, 233, 238, 244, 259, 262, 270, 273, 296, 328, 354, 363, 506, 543, 547, 549, 577, 580, 634, 637, 646, 652, 660, 671], "ζ = 1/2": [32, 40, 45, 50, 64, 70, 79, 90, 94, 101, 105, 106, 127, 146, 179, 190, 203, 209, 217, 217, 223, 229, 234, 241, 246, 260, 267, 270, 275, 295, 325, 354, 366, 512, 541, 544, 550, 576, 579, 636, 639, 646, 655, 657, 672]}, "(0, 0, ζ)": {"ζ = 0": [0, 0, 0, 50, 57, 68, 76, 89, 96, 100, 117, 124, 154, 160, 181, 200, 207, 209, 214, 216, 220, 227, 234, 235, 241, 251, 261, 266, 277, 295, 331, 353, 359, 503, 541, 543, 555, 575, 580, 632, 633, 650, 652, 663, 663], "ζ = 1/4*": [12, 15, 27, 44, 52, 71, 75, 90, 98, 99, 112, 130, 149, 162, 183, 200, 207, 208, 213, 215, 219, 227, 234, 236, 240, 250, 264, 267, 276, 296, 331, 353, 359, 503, 541, 543, 558, 575, 580, 632, 633, 650, 652, 662, 665], "ζ = 1/2": [20, 24, 37, 42, 47, 65, 80, 91, 97, 102, 108, 134, 144, 164, 184, 200, 206, 207, 213, 216, 216, 226, 235, 237, 240, 248, 266, 268, 274, 296, 331, 353, 359, 503, 541, 544, 560, 575, 580, 632, 634, 650, 652, 662, 666]}}, "density_of_states": {"bin_width_cm-1": 40, "percent_of_modes": [4, 12, 9, 5, 5, 16, 13, 3, 4, 2, 0, 0, 2, 7, 4, 3, 10]}, "mean_frequency_cm-1": 292, "mean_frequency_by_element_cm-1": {"Ag": 146, "Au": 191, "F": 321}, "debye_temperature_of_the_mean_frequency_K": 560, "widest_gap_cm-1": 134, "branch_groups": [{"branches": 29, "range_cm-1": [0, 279], "kinetic_energy_percent": {"F": 74, "Au": 17}}, {"branches": 1, "range_cm-1": [294, 305], "kinetic_energy_percent": {"F": 92}}, {"branches": 1, "range_cm-1": [315, 331], "kinetic_energy_percent": {"F": 94}}, {"branches": 2, "range_cm-1": [347, 368], "kinetic_energy_percent": {"F": 81, "Ag": 15}}, {"branches": 1, "range_cm-1": [502, 520], "kinetic_energy_percent": {"F": 94}}, {"branches": 3, "range_cm-1": [538, 560], "kinetic_energy_percent": {"F": 95}}, {"branches": 2, "range_cm-1": [574, 588], "kinetic_energy_percent": {"F": 98}}, {"branches": 6, "range_cm-1": [631, 672], "kinetic_energy_percent": {"F": 87, "Au": 13}}], "zero_point_energy_meV_per_atom": 54.3, "vibrational_free_energy_meV_per_atom": {"50 K": 54, "100 K": 50, "200 K": 35, "298 K": 11, "600 K": -99, "1000 K": -302}, "vibrational_entropy_J_per_K_mol_atoms": {"50 K": 3.9, "100 K": 9.5, "200 K": 19.3, "298 K": 26.9, "600 K": 42.4, "1000 K": 54.7}, "isochoric_heat_capacity_J_per_K_mol_atoms": {"50 K": 5.6, "100 K": 11.0, "200 K": 17.3, "298 K": 20.4, "600 K": 23.5, "1000 K": 24.4}, "isochoric_specific_heat_at_298_K_J_per_g_K": 0.419, "mean_on_site_force_constant_N_per_m": {"Ag": 195, "Au": 947, "F": 160}, "rms_displacement_along_one_axis_at_298_K_Å": null, "rms_displacement_along_one_axis_at_0_K_Å": null, "rms_displacement_by_axis_at_298_K_Å": null}, "structure": {"cell": {"a": 5.028, "b": 5.385, "c": 8.363, "alpha": 75.94, "beta": 90.12, "gamma": 68.28}, "sites": [["Ag", "1a", 0, 0, 0], ["Au", "2i", 0.2489, 0.5201, 0.742], ["F", "2i", 0.1484, 0.2532, 0.2817], ["F", "2i", 0.1872, 0.2826, 0.6279], ["F", "2i", 0.2078, 0.2806, 0.9515], ["F", "2i", 0.2981, 0.7523, 0.5477], ["F", "2i", 0.317, 0.755, 0.8698], ["F", "2i", 0.3465, 0.7084, 0.2247]], "relaxed_in": "r²SCAN+rVV10", "starting_structure": "a guess, made by putting other elements into another crystal's structure, and relaxing or resizing it with learned potentials"}, "ground_state": {"method": "r²SCAN+rVV10", "program": "dft", "energy_above_hull_meV_per_atom": 0, "magnetic_order": "antiferromagnetic", "kind_of_order_is_decided_in_this_method": false}, "notes_on_the_results": {"notes": ["No mode is imaginary at the wavevectors that were calculated. Between them the interpolation dips to 6i cm⁻¹ in a few modes, which is probably its own error.", "The zone's boundary is listed only where a wave doubles the cell. The softest mode there has 52% of its kinetic energy on Au, 30% on F and 18% on Ag, and moves the atoms mostly along b.", "The displacements are unsettled and may be far off, and the sums at 50 to 200 K are less sure than the rest, since they rest on the longest waves, which the interpolation makes too soft.", "The forces are those of its calculated antiferromagnetic order at 0 K.", "The dispersion's lines are in the reciprocal axes of the conventional cell, and run from Γ up to the wave that doubles the primitive cell. A point with * is interpolated, which is least sure for the lowest branches, and can make a real mode imaginary. At ζ = 0 the longitudinal modes have their shift for that direction. Here the interpolation may well make the lowest modes too soft.", "The remaining notes are on the crystal's structure and ground state.", "The magnetic order is undecided, since the lowest states are too close to rank with confidence.", "The gap depends on the order: in r²SCAN+rVV10 and on the same k-points, another state, with a net moment of 1.0 μB per formula unit, has a gap that is 0.06 eV narrower."]}, "run_times": {"this_property": ["r²SCAN+rVV10 single point, 217 runs (spin-polarised): from 73 s (30 atoms, 160 k-points) to 7.7 min (60 atoms, 80 k-points) on 16 vCPUs, summing to 11 h.", "PBEsol+U single point, 3 runs (30 atoms, spin-polarised): from 8 s (24 k-points) to 33 s (96 k-points) on 16 vCPUs (AMD EPYC), summing to 51 s.", "PBEsol+U search for the lowest filling of the orbitals (30 atoms, 8 k-points, spin-polarised, light settings): 19 s on 4 vCPUs (AMD EPYC).", "PBEsol+U relaxation, 3 runs (30 atoms, spin-polarised): from 29 s (48 k-points, 2 steps) to 64 s (48 k-points, 13 steps) on 16 vCPUs (AMD EPYC), summing to 2.2 min.", "PBEsol+U single point with band energies, 2 runs (30 atoms, 96 k-points, spin-polarised): 60 s (bands at 68 k-points) and 80 s (bands at 186 k-points) on 16 vCPUs (AMD EPYC).", "PBEsol+U DFPT permittivity and Born charges with their ground state (30 atoms, 96 k-points, further k-points of its own for the field's response, spin-polarised): 5.5 min on 16 vCPUs (AMD EPYC).", "phonopy, phonon spectrum and thermal properties from given force constants (15 atoms): 8 s on 4 vCPUs (AMD EPYC).", "phonopy, phonon density of states from given force constants (15 atoms): 4 s on 4 vCPUs (AMD EPYC).", "phonopy, phonon dispersion from given force constants (15 atoms): 2 s on 4 vCPUs (AMD EPYC).", "Together these used 179 vCPU-hours."]}}